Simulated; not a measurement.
{"series": "Core-level shifts of the host's atoms around a guest on a site of Cd next to an interstitial H in zinc-blende CdTe", "what_changes": "the guest and the charge, and with them at times the shape or the kind of site", "about": "These values are gathered from the members' own records, and the series may have further members that aren't given here. A pair of members is compared in the methods that have both. The methods disagree on it if two put it in opposite orders, each by more than any stated margin, and it's otherwise too close to tell if one is within that margin. Signs are counted likewise. A percentage is null where the mean size is within the margin. Agreement between methods doesn't show that they're right.", "quantities": [{"quantity": "the Te 3d shift of the defect's own Te, or else of the one whose bonds it changes most, or if our count of bonds finds none, of the one within 5.5 Å that has the largest initial-state shift, against its own site in the perfect crystal (or, if it's on none, the mean of the sites), in eV", "methods_and_checks": ["Each is a ΔSCF shift in VASP, with a whole core hole, on r²SCAN's structure in a cell of 216 sites, and is positive for a higher binding energy. A small v is a vacancy. This method missed its lab check: r²SCAN's shifts of hosts' atoms were a mean 56% off those measured for the same bonds at surfaces, at interfaces and in films, mostly too large at charged defects and too small at neutral ones, and its shifts of guests were 89% off. That of Si–H in silicon had the wrong sign, and no metal's line was checked."], "members": [{"member": "Ag_Cd–H_i(0)", "note": "The Te is on or near a site of its own, 1.7 Å from the nearest part of the defect, and has 1 H at 1.70 Å and 3 Cd at 2.92 Å.", "r²SCAN": 0.82, "HSE06": 0.88, "PBEsol": 0.68}, {"member": "In_Cd–H_i(0)", "note": "The Te is on or near a site of its own, 2.8 Å from the nearest part of the defect, and has 1 In at 2.83 Å and 3 Cd at 2.86 to 2.87 Å. Another Te shifts the other way, by -0.28 eV in r²SCAN.", "r²SCAN": 0.09, "HSE06": 0.1, "PBEsol": 0.06}, {"member": "Na_Cd–H_i(0)", "note": "The Te is on or near a site of its own, 1.7 Å from the nearest part of the defect, and has 1 H at 1.66 Å and 3 Cd at 2.92 Å.", "r²SCAN": 0.96, "HSE06": 0.97, "PBEsol": 0.82}], "agreement": {"margin": 0.1, "all methods": {"on_each_member's_sign": {"agree": 2, "disagree": 0, "too_close_to_tell": 1}, "on_each_pair's_order": {"agree": 2, "disagree": 0, "too_close_to_tell": 1}}, "HSE06 against r²SCAN": {"on_each_member's_sign": {"agree": 2, "disagree": 0, "too_close_to_tell": 1}, "on_each_pair's_order": {"agree": 2, "disagree": 0, "too_close_to_tell": 1}, "mean_difference": 0.0267, "mean_absolute_difference_as_percent_of_the_mean_size": 4.3, "mean_absolute_difference_in_changes_between_members_as_percent_of_their_mean_size": 5.7}, "PBEsol against r²SCAN": {"on_each_member's_sign": {"agree": 2, "disagree": 0, "too_close_to_tell": 1}, "on_each_pair's_order": {"agree": 3, "disagree": 0}, "mean_difference": -0.103, "mean_absolute_difference_as_percent_of_the_mean_size": 16.6, "mean_absolute_difference_in_changes_between_members_as_percent_of_their_mean_size": 12.6}}}]}